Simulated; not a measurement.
{"reaction": "ReCl5 + (CH3)3CNH2 → Re((CH3)3CNH)Cl4 + HCl", "what": "Protolysis in the gas: the (CH3)3CNH of (CH3)3CNH2 takes the place of Cl on Re, and that leaves with its H.", "about": "One reaction of two uncharged molecules in the gas. The first is a precursor for atomic layer or chemical vapour deposition, a fragment of one or the product of its earlier exchanges, and the other a co-reactant, etchant, by-product or radical that it may meet. Such reactions run where doses overlap, and are only analogues of those on a surface. The reaction was listed by rule, so the same pair may react faster in another way, and its molecules may never have been made. Each is taken as a monomer, though some, such as BH3 and many of Al's, dimerise. Formulas show which atoms are joined, and no multiple bonds.", "method": {"program": "PySCF 2.15.1, in Gaussian basis sets with density fitting. Elements beyond Kr have scalar-relativistic core potentials, and lighter ones no relativity.", "search": "The learned potential OrbMol-v2 searched each molecule's shapes, conformers and spins. It sought the path from random guesses with the bonds half made, and by drawing the free molecules together, and followed each saddle down on both sides. Isomers of one complex are taken to interconvert freely.", "structures": "The lowest few forms of each molecule and the lowest path's saddles were relaxed in ωB97X-D3(BJ), in def2-TZVP with def2-SVP on C and H. So were that path's intermediates, and the reactants' complex and the deepest one where the potential binds them by over 34 kJ/mol, in one whole spin. That functional also gave the harmonic vibrations (by finite differences), the dipoles, the Mayer bond orders and the Hirshfeld charges, whose free atoms are spherical, spin-restricted Hartree–Fock ones. A structure that is marked as repeated is ωB97X-V's instead, as are its vibrations.", "energies": "Single points on those structures in def2-TZVPD, with no counterpoise correction. ωB97M-V is the main method, and each molecule has the spin that is lowest in it. Open shells are unrestricted, and so is a singlet saddle, pair's complex or molecule with a partly filled d shell, where ωB97X-D3(BJ) finds that lower. Those states were tested for stability only in that functional, from which the others start. The d⁰ molecules of Cr, Ru and Os were tested too, unless a doubt says otherwise, but are taken as open shells only where all four functionals prefer that by 8 kJ/mol or more, since exact exchange favours it. Other singlet molecules are restricted and untested. r²SCAN has no exact exchange, and usually puts barriers too low. Spin–orbit coupling is left out, but for the levels of free O, OH and halogen atoms, which are from separate first-order PBE0 runs in our DFT code.", "thermal_terms": "Ideal gases at 1 bar, of rigid rotors with unscaled harmonic vibrations, each in one conformer. The entropy of modes under about 100 cm⁻¹ is damped by Grimme's formula. All the methods share these terms.", "rates": "Transition-state theory from the free reactants over each saddle, with Eckart's tunnelling. That is in series with their meeting, as hard spheres 5 Å across, and with the products' parting, by detailed balance with such a meeting (or for a single product, with its falling apart at kT/h). They're forward rates, in the limit of high pressure, with any complex in a steady state. An error of 10 kJ/mol changes one eightfold at 300 °C. The shared entropies' error can be tenfold too, and isn't in the spread."}, "known_errors": ["Against measurements on small molecules, ωB97M-V missed three of our five marks. Its reaction enthalpies are off by 7 kJ/mol on average (8%) in 27 cases with no transition metal, which passed, and by 20 (24%) in 14 with one, which missed. Its 16 rates of abstraction are off threefold on average, which passed. Its 12 other rates are off twentyfold, and their changes between like cases by 106%, which missed. The worst are its only two of transition metals: Ti(NMe2)4 with NH3 is ten million times too slow, for no known reason, and Fe(CO)4 with H2, which changes spin, 20,000 times too fast. Its 20 activation energies are off by 7 kJ/mol (42%), which missed. In that order CCSD(T), which lacks that Ti case, is off by 6%, 16%, elevenfold, eightfold and 21%. Four more cases have no calculated rate. Nearly all the rates are of silanes and germanes, and none is of Mo, W, Ru, Rh or Ir, nor of an exchange between centres, a silylation, an addition to an oxo or a transfer of O.", "In 47 random cases with a rate, most of them small, a separate search from other random starts gave one over ten times higher in 1 (2%), by 300,000 times, and over ten times lower in 2.", "DFT refines only the potential's lowest saddle for a stage, unless that fails. "], "molecules": {"ReCl5": {"spin": "triplet", "other_spins_over_it_kJ_mol": {"singlet, as one determinant that mixes spins (⟨S²⟩ is 1.00 in ωB97M-V), so the pure spin's gap can be twice this": {"ωB97M-V": 32.3, "PW6B95-D3(BJ)": 27.5, "PBE0-D3(BJ)": 29.9, "r²SCAN-D4": 32.7}}, "reacting_bonds": ["Re–Cl 2.29 Å, order 1.04"], "charges_e": ["Re +0.46"], "dipole_D": 0.01, "symmetry_number": 6}, "(CH3)3CNH2": {"spin": "singlet", "reacting_bonds": ["H–N 1.02 Å, order 0.99"], "dipole_D": 1.29, "symmetry_number": 1}, "Re((CH3)3CNH)Cl4": {"spin": "triplet", "reacting_bonds": ["Re–N 1.84 Å, order 1.45"], "charges_e": ["Re +0.49"], "dipole_D": 5.08, "symmetry_number": 1}, "HCl": {"spin": "singlet", "reacting_bonds": ["H–Cl 1.28 Å, order 0.99"], "dipole_D": 1.26, "symmetry_number": 1}}, "reaction_enthalpy_at_298_K_kJ_mol": {"ωB97M-V": -63.2, "PW6B95-D3(BJ)": -56.1, "PBE0-D3(BJ)": -59.7, "r²SCAN-D4": -53.5, "range": "9.7 kJ/mol, 17% of their mean size", "signs": "agree"}, "of_which_zero_point_kJ_mol": -10.6, "reaction_entropy_at_298_K_J_mol_K": -26.6, "ωB97M-V_reaction_free_energy_at_1_bar_kJ_mol": {"100 °C": -52.8, "200 °C": -49.6, "300 °C": -46.4, "400 °C": -43.3}, "paths": [{"whole_spin": "triplet", "tries": 176, "path": "The lowest found. A lower one may exist.", "stages": [{"repeated": "So it was repeated in ωB97X-V, which gave any structure and vibrations here. ", "saddle_between": "the reactants' complex and the products' complex, by descents on the potential, whose saddle is like this one", "imaginary_mode_cm-1": "911i", "enthalpy_over_the_free_reactants_at_298_K_kJ_mol": {"ωB97M-V": 0.3, "PW6B95-D3(BJ)": 5.0, "PBE0-D3(BJ)": -4.6, "r²SCAN-D4": -11.4, "range": "16.4 kJ/mol, of values near zero", "signs": "differ"}, "of_which_zero_point_kJ_mol": -11.8, "entropy_at_298_K_J_mol_K": -176.8, "parting": ["Re–Cl 2.73 Å, order 0.44", "H–N 1.49 Å, order 0.23"], "forming": ["Re–N 1.98 Å, order 0.97", "H–Cl 1.42 Å, order 0.68"], "charge_on_the_first_reactants_atoms_e": -0.15, "spin_on_them": 1.98, "structure_Å": "Re 0.00 0.00 0.00; Cl -0.76 -0.13 -2.62; Cl 0.39 -2.18 -0.41; Cl 0.57 0.28 2.11; Cl -2.20 -0.50 0.57; Cl 2.12 0.54 -0.71; C 0.51 3.22 -2.13; H 1.36 2.54 -2.18; H -0.18 3.00 -2.96; H 0.88 4.25 -2.27; C -0.22 3.14 -0.78; C -1.46 4.04 -0.81; H -2.15 3.74 -1.62; H -1.16 5.09 -0.99; H -2.00 4.01 0.15; C 0.70 3.55 0.38; H 1.61 2.94 0.41; H 0.17 3.46 1.34; H 1.00 4.61 0.25; N -0.76 1.75 -0.54; H -0.95 1.06 -1.85; H -1.72 1.79 -0.21"}]}], "rates": {"°C": [100, 200, 300, 400], "log10_rate_constant_cm3_per_molecule_and_s": {"ωB97M-V": [-15.8, -15.6, -15.5, -15.4], "PW6B95-D3(BJ)": [-16.2, -16.0, -15.8, -15.7], "PBE0-D3(BJ)": [-15.1, -15.1, -15.0, -15.0], "r²SCAN-D4": [-14.1, -14.3, -14.4, -14.5], "range": [2.1, 1.7, 1.4, 1.2]}, "ωB97M-V_log10_chance_per_collision": [-6.2, -6.2, -6.1, -6.0], "ωB97M-V_limited_at_300_°C_by": "a saddle", "ωB97M-V_tunnelling_factor_at_the_highest_saddle": [0.96, 0.94, 0.93, 0.93]}, "doubts": ["An open 5d shell has strong spin–orbit coupling, which is left out, and can move these energies by tens of kJ/mol."], "run_times": ["search over shapes, conformers and spins, with the learned potential OrbMol-v2, 4 runs (2 to 20 atoms): 10 to 339 s each on 4 vCPUs (AMD EPYC).", "ωB97X-D3(BJ) relaxations and vibrations, and single points in four functionals, in PySCF, 2 runs (6 to 20 atoms): 3,505 to 4,614 s each on 16 vCPUs (AMD EPYC).", "ωB97X-D3(BJ) relaxations and vibrations, and single points in four functionals, in PySCF, 2 runs (2 to 16 atoms): 8 to 340 s each on 4 vCPUs (AMD EPYC).", "search for a reaction's path, with the learned potential OrbMol-v2, 2 runs (22 atoms): 654 to 873 s each on 16 vCPUs (AMD EPYC).", "ωB97X-D3(BJ) saddle search and vibrations, and single points in four functionals, in PySCF (22 atoms): 11,080 s on 16 vCPUs (AMD EPYC).", "ωB97X-V saddle search and vibrations, and single points in four functionals, in PySCF (22 atoms): 6,035 s on 32 vCPUs (AMD EPYC).", "ωB97X-D3(BJ) relaxation of a complex, its vibrations, and single points in four functionals, in PySCF (22 atoms): 7,278 s on 16 vCPUs (AMD EPYC).", "ωB97X-V relaxation of a complex, its vibrations, and single points in four functionals, in PySCF (22 atoms): 7,688 s on 32 vCPUs (AMD EPYC)."]}